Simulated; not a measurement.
{"series": "Light impurities in Ta₂AlC, at Ta vacancies", "what_changes": "the guest", "about": "These values are gathered from the members' own records, and the series may have further members that aren't given here. A pair of members is compared in the methods that have both. The methods disagree on it if two put it in opposite orders, each by more than any stated margin, and it's otherwise too close to tell if one is within that margin. Signs are counted likewise. A percentage is null where the mean size is within the margin. Agreement between methods doesn't show that they're right.", "quantities": [{"quantity": "the static solution energy from the guest's element, with the removed atom going to its own pure element, in eV", "methods_and_checks": ["Calculated in VASP, in an ideal crystal, at r²SCAN's structures, which began from learned potentials' searches. The other methods are single points. We found no sound measurement for this sort of guest and host, so these values are unchecked."], "members": [{"member": "H", "note": "The guest's element is taken as H₂ gas.", "r²SCAN": 3.26, "r²SCAN+rVV10": 3.35, "PBEsol": 3.48, "RPBE": 3.24}, {"member": "B", "note": "The guest's element is taken as α-rhombohedral B. In the lowest interstitial at least one of the host's atoms has left its own site, which may take a high barrier. The values assume that such an atom stays near, though it may go off altogether and leave the guest with a vacancy. By the quicker settings, the guest in the undisturbed crystal lies about 0.5 eV higher, and would have a higher solution energy, a stronger binding to vacancies and perhaps a lower barrier, by up to that much. That vacancy isn't a plain one: with the guest a host atom takes another element's site. The guest is hardly bound, or repelled, at the places tried near that vacancy, and one further off may bind it more. Its own record lists a doubt.", "r²SCAN": 4.21, "r²SCAN+rVV10": 4.22, "PBEsol": 4.25, "RPBE": 4.12}, {"member": "N", "note": "The guest's element is taken as N₂ gas. The guest is hardly bound, or repelled, at the places tried near that vacancy, and one further off may bind it more.", "r²SCAN": 2.42, "r²SCAN+rVV10": 2.46, "PBEsol": 2.81, "RPBE": 2.72}, {"member": "F", "note": "The guest's element is taken as F₂ gas.", "r²SCAN": 0.01, "r²SCAN+rVV10": 0.07, "PBEsol": 0.59, "RPBE": 0.43}, {"member": "Cl", "note": "The guest's element is taken as Cl₂ gas.", "r²SCAN": 3.79, "r²SCAN+rVV10": 3.74, "PBEsol": 3.98, "RPBE": 4.0}], "agreement": {"margin": 0.03, "all methods": {"on_each_member's_sign": {"agree": 4, "disagree": 0, "too_close_to_tell": 1}, "on_each_pair's_order": {"agree": 10, "disagree": 0}}, "r²SCAN+rVV10 against r²SCAN": {"on_each_member's_sign": {"agree": 4, "disagree": 0, "too_close_to_tell": 1}, "on_each_pair's_order": {"agree": 10, "disagree": 0}, "mean_difference": 0.03, "mean_absolute_difference_as_percent_of_the_mean_size": 1.8, "mean_absolute_difference_in_changes_between_members_as_percent_of_their_mean_size": 3.4}, "PBEsol against r²SCAN": {"on_each_member's_sign": {"agree": 4, "disagree": 0, "too_close_to_tell": 1}, "on_each_pair's_order": {"agree": 10, "disagree": 0}, "mean_difference": 0.284, "mean_absolute_difference_as_percent_of_the_mean_size": 10.4, "mean_absolute_difference_in_changes_between_members_as_percent_of_their_mean_size": 13.1}, "RPBE against r²SCAN": {"on_each_member's_sign": {"agree": 4, "disagree": 0, "too_close_to_tell": 1}, "on_each_pair's_order": {"agree": 10, "disagree": 0}, "mean_difference": 0.164, "mean_absolute_difference_as_percent_of_the_mean_size": 7.6, "mean_absolute_difference_in_changes_between_members_as_percent_of_their_mean_size": 13.7}}}, {"quantity": "the static binding energy of an interstitial guest to the vacancy, positive where they attract, in eV", "methods_and_checks": ["Calculated in VASP, in an ideal crystal, at r²SCAN's structures, which began from learned potentials' searches. The other methods are single points. We found no sound measurement for this sort of guest and host, so these values are unchecked."], "members": [{"member": "H", "r²SCAN": 0.43, "r²SCAN+rVV10": 0.42, "PBEsol": 0.34, "RPBE": 0.39}, {"member": "B", "note": "In the lowest interstitial at least one of the host's atoms has left its own site, which may take a high barrier. The values assume that such an atom stays near, though it may go off altogether and leave the guest with a vacancy. By the quicker settings, the guest in the undisturbed crystal lies about 0.5 eV higher, and would have a higher solution energy, a stronger binding to vacancies and perhaps a lower barrier, by up to that much. That vacancy isn't a plain one: with the guest a host atom takes another element's site. The guest is hardly bound, or repelled, at the places tried near that vacancy, and one further off may bind it more. Its own record lists a doubt.", "r²SCAN": 0.02, "r²SCAN+rVV10": 0.17, "PBEsol": 0.55, "RPBE": -0.08}, {"member": "N", "note": "The guest is hardly bound, or repelled, at the places tried near that vacancy, and one further off may bind it more.", "r²SCAN": -0.72, "r²SCAN+rVV10": -0.77, "PBEsol": -0.75, "RPBE": -0.57}, {"member": "F", "r²SCAN": 0.91, "r²SCAN+rVV10": 0.89, "PBEsol": 0.88, "RPBE": 0.93}, {"member": "Cl", "r²SCAN": 1.65, "r²SCAN+rVV10": 1.66, "PBEsol": 1.58, "RPBE": 1.62}], "agreement": {"margin": 0.03, "all methods": {"on_each_member's_sign": {"agree": 4, "disagree": 1}, "on_each_pair's_order": {"agree": 9, "disagree": 1}}, "r²SCAN+rVV10 against r²SCAN": {"on_each_member's_sign": {"agree": 4, "disagree": 0, "too_close_to_tell": 1}, "on_each_pair's_order": {"agree": 10, "disagree": 0}, "mean_difference": 0.016, "mean_absolute_difference_as_percent_of_the_mean_size": 6.4, "mean_absolute_difference_in_changes_between_members_as_percent_of_their_mean_size": 7.6}, "PBEsol against r²SCAN": {"on_each_member's_sign": {"agree": 4, "disagree": 0, "too_close_to_tell": 1}, "on_each_pair's_order": {"agree": 9, "disagree": 1}, "mean_difference": 0.062, "mean_absolute_difference_as_percent_of_the_mean_size": 20.1, "mean_absolute_difference_in_changes_between_members_as_percent_of_their_mean_size": 22.7}, "RPBE against r²SCAN": {"on_each_member's_sign": {"agree": 4, "disagree": 0, "too_close_to_tell": 1}, "on_each_pair's_order": {"agree": 10, "disagree": 0}, "mean_difference": 0.0, "mean_absolute_difference_as_percent_of_the_mean_size": 9.1, "mean_absolute_difference_in_changes_between_members_as_percent_of_their_mean_size": 9.9}}}]}